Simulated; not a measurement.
{"material": "Cmc2₁ Ag₅SbS₄(010) on F-43m AlP(110)", "family": "junctions of semiconductors and insulators", "design": {"substrate": "AlP", "film": "Ag5SbS4", "fit": 1}, "method": "One abrupt interface between two stoichiometric slabs in vacuum, at 0 K, with the film strained to the substrate. Indices are on the axes of each space group's standard setting. Each crystal was relaxed beforehand in r²SCAN+rVV10 in VASP. The learned potential PET-MAD ranked its faces and endings, and with D3 chose the arrangement, and but for magnetic metals and some other magnets set the film's thinning and inner displacements and each slab's far face, which DFT holds as they are. r²SCAN+rVV10 in our DFT code (PAW, 480 eV, dipole correction) relaxed up to 6 Å on each side of the interface, and the same atoms of each slab alone, for up to three pairs of endings. The values are those of the pair with the highest work of separation less the cost of its two cuts, which is the potential's less what the bare slabs gain in DFT. Band edges are those of the unstrained bulk crystals in HSE06, plus any spin–orbit shift from r²SCAN in VASP, lined up by the atoms' potentials in each slab's middle, and followed to the interface along any field there.", "check_against_measurements": {"summary": "The valence offsets were compared with published measurements on 103 pairs, whatever face was measured, and the conduction offsets on 40, many of them derived from measured gaps. They were 0.91 and 0.93 eV off (root mean square). Half of the valence offsets were within 0.38 eV, but 19 missed by over 1 eV, and the worst by 3.9 eV. Sorted afterwards, those with a face that is said to be made neutral by a partly filled plane, or with a warning of a field, did no better than predicting no change, and those with a gap of over 6 eV were about 1.2 eV off. The work and the dipole are unchecked. About a fifth of the library was added after this comparison: most of its magnets, ordered alloys and semimetals, every crystal of over 24 atoms, and those with Pr, Nd or a noble gas.", "properties": {"valence offset": {"bar": "missed, with a mean error in a change of 0.92 eV, against a bar of 0.35 and 1.76 for predicting no change", "least_change_taken_as_resolved": "0.95 eV"}, "conduction offset": {"bar": "missed, with a mean error in a change of 0.70 eV, against a bar of 0.35 and 1.42 for predicting no change", "least_change_taken_as_resolved": "0.95 eV"}}}, "known_limit": "Our DFT code often warns that a k-mesh, which is shifted off Γ, lacks the crystal's symmetry. For 107 bulk crystals with that warning, the HSE06 gaps were within 0.1 eV of VASP's. Its effect on the slabs is untested.", "warnings": ["Nothing tests how far the two crystals would react in time, or whether this interface could be grown. Other faces, endings or oxygen contents can give very different values."], "caution": "Some of these results are doubtful; see the notes after them.", "substrate": {"formula": "AlP", "space_group": "F-43m", "lattice_lengths_A": [5.464, 5.464, 5.464], "face": "(110)", "cells_in_the_ending": 1, "outer_planes_before_relaxing": "AlP, AlP at 1.9 Å", "on_the_relaxed_bare_face": "each element's outermost atom lies at a depth of 0.0 Å for P and 0.6 Å for Al", "hse06_gap_eV": 2.27, "r2scan_rvv10_gap_without_spin_orbit_coupling_eV": 1.86, "spin_orbit_coupling_included": false, "bare_ionisation_energy_eV": 6.28, "bare_electron_affinity_eV": 4.02}, "film": {"formula": "Ag5SbS4", "space_group": "Cmc2_1", "lattice_lengths_A": [7.787, 12.319, 8.581], "face": "(010)", "cells_in_the_ending": 1, "outer_planes_before_relaxing": "S₂, Sb at 0.8 Å, Ag₃ at 1.3 Å, Ag₂ at 2.1 Å", "on_the_relaxed_bare_face": "each element's outermost atom lies at a depth of 0.0 Å for S, 0.8 Å for Sb and 1.2 Å for Ag", "note": "The lattice lengths are the unstrained crystal's, and the bare levels the strained film's.", "hse06_gap_eV": 1.48, "r2scan_rvv10_gap_without_spin_orbit_coupling_eV": 1.01, "spin_orbit_coupling_included": true, "bare_ionisation_energy_eV": 6.35, "bare_electron_affinity_eV": 4.87}, "fit": "2 cells of Ag₅SbS₄(010) on 6 of AlP(110), with [100] along [1-10], in 126.6 Å² and 280 atoms; the film is strained by −0.8% and −4.5% in the plane and +3.4% along its normal", "values": {"valence_offset_eV": 0.42, "conduction_offset_eV": -0.37, "work_of_separation_J_per_m2": 1.03, "shortest_distance_across_A": 2.3, "interface_dipole_eV": 0.48, "alignment": "straddling (type I), with the lower conduction edge in Ag₅SbS₄ and the higher valence edge in Ag₅SbS₄"}, "standard_errors": {}, "definitions": {"valence_offset_eV": "The film's valence edge less the substrate's.", "conduction_offset_eV": "The film's conduction edge less the substrate's.", "work_of_separation_J_per_m2": "The energy to part the interface into two relaxed slabs, with the film still strained.", "shortest_distance_across_A": "The shortest distance between an atom of the substrate and one of the film.", "interface_dipole_eV": "How far joining raises the film's levels against the substrate's, from where a common vacuum level puts them."}, "search": ["the learned potential PET-MAD, with D3's dispersion, relaxed 32 placings, and has a work of separation of 1.03 J/m² for this one", "AlP ends, before relaxing and in one cell of its face, in AlP, AlP at 1.9 Å", "Ag₅SbS₄ ends, before relaxing and in one cell of its face, in S₂, Sb at 0.8 Å, Ag₃ at 1.3 Å, Ag₂ at 2.1 Å"], "other_endings": [], "bonding": "shortest distance across 2.30 Å (S–Al, the film's atom first); contacts within 1.17 times their covalent radii and 0.7 Å of both atoms' shortest: S–Al 3.2 per nm² at 2.30 Å, Ag–P 4.7 per nm² at 2.40–2.95 Å, Sb–P 0.8 per nm² at 2.81 Å", "structure": {"cell_A": [[7.727, 0.0, 0.0], [0.0, 16.391, 0.0], [0.0, 0.0, 57.6]], "symbols": "Al P Al P Al P Al P Al P Al P Al P Al P Al P Al P Al P Al P Al P Al P Al P Al P Al P Al P Al P Al P Al P Al P Al P Al P Al P Al P Al P Al P Al P Al P Al P Al P Al P Al P Al P Al P Al P Al P Al P Al P Al P Al P Al P Al P Al P Al P Al P Al P Al P Al P Al P Al P Al P Al P Al P Al P Al P Al P Al P Al P S S Sb Ag Ag Ag Ag Ag S S S S Ag Ag Ag Ag Ag Sb S S S S Sb Ag Ag Ag Ag Ag S S S S Ag Ag Ag Ag Ag Sb S S S S Sb Ag Ag Ag Ag Ag S S S S Ag Ag Ag Ag Ag Sb S S S S Sb Ag Ag Ag Ag Ag S S S S Ag Ag Ag Ag Ag Sb S S S S Sb Ag Ag Ag Ag Ag S S S S Ag Ag Ag Ag Ag Sb S S S S Sb Ag Ag Ag Ag Ag S S S S Ag Ag Ag Ag Ag Sb S S S S Sb Ag Ag Ag Ag Ag S S S S Ag Ag Ag Ag Ag Sb S S S S Sb Ag Ag Ag Ag Ag S S S S Ag Ag Ag Ag Ag Sb S S", "substrate_atoms": 120, "positions_from_the_learned_potential_A": [[1.93, 2.33, 7.17], [7.72, 1.22, 6.57], [7.73, 0.0, 8.59], [1.93, 4.1, 8.68], [1.93, 2.72, 10.62], [0.0, 1.34, 10.58], [0.0, 0.0, 12.53], [1.93, 4.1, 12.53], [1.93, 2.73, 14.46], [0.0, 1.37, 14.46], [0.0, 0.0, 16.39], [1.93, 4.1, 16.39], [1.93, 2.73, 18.32], [0.0, 1.37, 18.32], [0.0, 16.33, 20.18], [1.93, 4.12, 20.24], [1.93, 2.73, 22.15], [7.73, 1.38, 22.04], [7.71, 16.13, 23.62], [1.92, 3.95, 24.09], [1.93, 7.79, 7.17], [7.72, 6.69, 6.57], [7.73, 5.47, 8.59], [1.93, 9.56, 8.68], [1.93, 8.18, 10.62], [0.0, 6.81, 10.58], [0.0, 5.46, 12.53], [1.93, 9.56, 12.53], [1.93, 8.2, 14.46], [0.0, 6.83, 14.46], [0.0, 5.46, 16.39], [1.93, 9.56, 16.39], [1.93, 8.2, 18.32], [0.0, 6.83, 18.32], [0.0, 5.5, 20.28], [1.93, 9.55, 20.29], [1.93, 8.19, 22.27], [7.72, 6.84, 22.24], [7.7, 5.27, 24.03], [1.94, 9.51, 24.27], [1.93, 13.25, 7.17], [7.72, 12.15, 6.57], [7.73, 10.93, 8.59], [1.93, 15.03, 8.68], [1.93, 13.64, 10.62], [0.0, 12.27, 10.58], [0.0, 10.93, 12.53], [1.93, 15.02, 12.53], [1.93, 13.66, 14.46], [0.0, 12.29, 14.46], [0.0, 10.93, 16.39], [1.93, 15.02, 16.39], [1.93, 13.66, 18.32], [0.0, 12.29, 18.32], [7.73, 10.91, 20.24], [1.93, 14.99, 20.26], [1.93, 13.64, 22.21], [0.01, 12.28, 22.19], [7.71, 10.86, 24.08], [1.93, 15.05, 24.15], [5.79, 2.33, 7.17], [3.86, 1.22, 6.57], [3.86, 0.0, 8.59], [5.79, 4.1, 8.68], [5.8, 2.72, 10.62], [3.86, 1.34, 10.58], [3.86, 0.0, 12.53], [5.8, 4.1, 12.53], [5.8, 2.73, 14.46], [3.86, 1.37, 14.46], [3.86, 0.0, 16.39], [5.8, 4.1, 16.39], [5.8, 2.73, 18.32], [3.86, 1.37, 18.32], [3.86, 16.33, 20.18], [5.79, 4.13, 20.2], [5.79, 2.71, 22.07], [3.85, 1.39, 22.03], [3.88, 16.13, 23.6], [5.79, 3.94, 23.97], [5.79, 7.79, 7.17], [3.86, 6.69, 6.57], [3.86, 5.47, 8.59], [5.79, 9.56, 8.68], [5.8, 8.18, 10.62], [3.86, 6.81, 10.58], [3.86, 5.46, 12.53], [5.8, 9.56, 12.53], [5.8, 8.2, 14.46], [3.86, 6.83, 14.46], [3.86, 5.46, 16.39], [5.8, 9.56, 16.39], [5.8, 8.2, 18.32], [3.86, 6.83, 18.32], [3.86, 5.5, 20.28], [5.8, 9.54, 20.28], [5.79, 8.2, 22.26], [3.86, 6.83, 22.25], [3.87, 5.26, 24.03], [5.8, 9.52, 24.22], [5.79, 13.25, 7.17], [3.86, 12.15, 6.57], [3.86, 10.93, 8.59], [5.79, 15.03, 8.68], [5.8, 13.64, 10.62], [3.86, 12.27, 10.58], [3.86, 10.93, 12.53], [5.8, 15.02, 12.53], [5.8, 13.66, 14.46], [3.86, 12.29, 14.46], [3.86, 10.93, 16.39], [5.8, 15.02, 16.39], [5.8, 13.66, 18.32], [3.86, 12.29, 18.32], [3.87, 10.91, 20.24], [5.79, 14.97, 20.31], [5.8, 13.61, 22.29], [3.86, 12.28, 22.19], [3.88, 10.85, 24.08], [5.79, 15.05, 24.31], [3.7, 9.38, 51.03], [0.09, 9.39, 51.02], [1.89, 8.05, 50.19], [5.75, 8.61, 49.8], [3.34, 11.29, 49.53], [0.5, 11.3, 49.53], [4.26, 5.77, 48.43], [7.3, 5.78, 48.43], [5.77, 11.68, 48.42], [1.91, 4.8, 48.24], [1.91, 8.95, 47.8], [5.77, 7.56, 47.57], [7.23, 10.01, 47.11], [4.32, 10.0, 47.12], [0.51, 7.41, 46.32], [3.31, 7.4, 46.33], [5.77, 12.48, 46.04], [1.91, 12.09, 45.86], [0.11, 5.33, 44.99], [3.71, 5.33, 44.99], [7.58, 9.43, 44.58], [3.97, 9.42, 44.59], [5.77, 7.98, 43.75], [1.91, 8.44, 43.49], [7.18, 11.44, 43.15], [4.36, 11.43, 43.14], [0.44, 5.89, 42.45], [3.39, 5.89, 42.45], [1.91, 11.6, 42.01], [5.77, 4.85, 41.74], [5.77, 8.95, 41.46], [1.91, 7.51, 41.19], [3.38, 9.99, 40.75], [0.44, 9.98, 40.76], [4.36, 7.34, 40.05], [7.19, 7.34, 40.05], [1.91, 12.55, 39.72], [5.78, 12.08, 39.45], [3.98, 5.33, 38.62], [7.58, 5.33, 38.62], [3.71, 9.43, 38.22], [0.11, 9.42, 38.22], [1.91, 7.98, 37.38], [5.78, 8.44, 37.12], [3.32, 11.44, 36.78], [0.5, 11.43, 36.78], [4.3, 5.89, 36.08], [7.25, 5.89, 36.08], [5.77, 11.6, 35.65], [1.91, 4.85, 35.37], [1.91, 8.95, 35.09], [5.77, 7.51, 34.82], [7.24, 9.99, 34.38], [4.3, 9.98, 34.39], [0.5, 7.34, 33.69], [3.32, 7.34, 33.68], [5.78, 12.55, 33.35], [1.91, 12.08, 33.08], [0.11, 5.33, 32.25], [3.71, 5.33, 32.25], [7.58, 9.43, 31.85], [3.97, 9.42, 31.85], [5.77, 7.88, 31.15], [1.93, 8.29, 31.04], [7.05, 11.54, 30.58], [4.18, 11.64, 30.48], [0.53, 5.57, 29.63], [3.52, 6.09, 29.66], [1.85, 11.53, 29.18], [5.74, 4.98, 29.24], [5.74, 8.56, 28.77], [1.78, 7.46, 28.65], [3.49, 9.59, 28.64], [0.25, 9.63, 28.68], [1.97, 8.14, 26.29], [5.72, 7.96, 26.09], [1.89, 10.99, 26.7], [5.83, 11.27, 27.1], [3.99, 5.98, 26.22], [7.57, 6.03, 26.18], [3.7, 1.19, 51.03], [0.09, 1.2, 51.02], [1.89, 16.24, 50.19], [5.75, 0.41, 49.8], [3.34, 3.1, 49.53], [0.5, 3.1, 49.53], [4.26, 13.96, 48.43], [7.3, 13.97, 48.43], [5.77, 3.48, 48.42], [1.91, 12.99, 48.24], [1.91, 0.75, 47.8], [5.77, 15.75, 47.57], [7.23, 1.82, 47.11], [4.32, 1.81, 47.12], [0.51, 15.61, 46.32], [3.31, 15.6, 46.33], [5.77, 4.28, 46.04], [1.91, 3.89, 45.86], [0.11, 13.52, 44.99], [3.71, 13.52, 44.99], [7.58, 1.23, 44.58], [3.97, 1.23, 44.59], [5.77, 16.18, 43.75], [1.91, 0.24, 43.49], [7.18, 3.24, 43.15], [4.36, 3.24, 43.14], [0.44, 14.08, 42.45], [3.39, 14.09, 42.45], [1.91, 3.41, 42.01], [5.77, 13.05, 41.74], [5.77, 0.75, 41.46], [1.91, 15.7, 41.19], [3.38, 1.79, 40.75], [0.44, 1.79, 40.76], [4.36, 15.54, 40.05], [7.19, 15.54, 40.05], [1.91, 4.36, 39.72], [5.78, 3.88, 39.45], [3.98, 13.52, 38.62], [7.58, 13.52, 38.62], [3.71, 1.23, 38.22], [0.11, 1.23, 38.22], [1.91, 16.18, 37.38], [5.78, 0.24, 37.12], [3.32, 3.24, 36.78], [0.5, 3.24, 36.78], [4.3, 14.08, 36.08], [7.25, 14.09, 36.08], [5.77, 3.41, 35.65], [1.91, 13.05, 35.37], [1.91, 0.75, 35.09], [5.77, 15.7, 34.82], [7.24, 1.79, 34.38], [4.3, 1.79, 34.39], [0.5, 15.54, 33.69], [3.32, 15.54, 33.68], [5.78, 4.36, 33.35], [1.91, 3.88, 33.08], [0.11, 13.52, 32.25], [3.71, 13.52, 32.25], [7.58, 1.23, 31.85], [3.97, 1.23, 31.85], [5.77, 16.16, 30.97], [1.94, 0.18, 30.76], [6.85, 3.27, 30.67], [4.04, 3.3, 30.34], [0.8, 14.02, 29.91], [3.61, 14.11, 28.86], [1.85, 3.33, 28.83], [5.84, 13.05, 28.86], [5.73, 0.5, 28.53], [1.75, 15.64, 28.33], [3.4, 1.39, 28.37], [0.11, 1.7, 28.47], [1.97, 14.05, 26.4], [5.71, 15.01, 26.8], [1.93, 3.62, 26.48], [5.82, 4.34, 26.75], [3.97, 12.34, 25.82], [7.61, 12.4, 25.78]], "relaxed_positions_A": [[1.93, 2.33, 7.17], [7.72, 1.22, 6.57], [7.73, 0.0, 8.59], [1.93, 4.1, 8.68], [1.93, 2.72, 10.62], [0.0, 1.34, 10.58], [0.0, 0.0, 12.53], [1.93, 4.1, 12.53], [1.93, 2.73, 14.46], [0.0, 1.37, 14.46], [0.0, 0.0, 16.39], [1.93, 4.1, 16.39], [1.93, 2.73, 18.32], [0.0, 1.37, 18.32], [-0.0, 16.33, 20.19], [1.93, 4.12, 20.24], [1.93, 2.74, 22.15], [7.73, 1.39, 22.04], [7.71, 16.19, 23.67], [1.92, 3.95, 24.11], [1.93, 7.79, 7.17], [7.72, 6.69, 6.57], [7.73, 5.47, 8.59], [1.93, 9.56, 8.68], [1.93, 8.18, 10.62], [0.0, 6.81, 10.58], [0.0, 5.46, 12.53], [1.93, 9.56, 12.53], [1.93, 8.2, 14.46], [0.0, 6.83, 14.46], [0.0, 5.46, 16.39], [1.93, 9.56, 16.39], [1.93, 8.2, 18.32], [0.0, 6.83, 18.32], [0.0, 5.5, 20.29], [1.93, 9.55, 20.3], [1.93, 8.18, 22.27], [7.73, 6.82, 22.26], [7.7, 5.27, 24.06], [1.93, 9.51, 24.25], [1.93, 13.25, 7.17], [7.72, 12.15, 6.57], [7.73, 10.93, 8.59], [1.93, 15.03, 8.68], [1.93, 13.64, 10.62], [0.0, 12.27, 10.58], [0.0, 10.93, 12.53], [1.93, 15.02, 12.53], [1.93, 13.66, 14.46], [0.0, 12.29, 14.46], [0.0, 10.93, 16.39], [1.93, 15.02, 16.39], [1.93, 13.66, 18.32], [0.0, 12.29, 18.32], [7.72, 10.92, 20.26], [1.93, 14.98, 20.27], [1.93, 13.65, 22.24], [0.0, 12.28, 22.21], [7.71, 10.86, 24.1], [1.93, 15.07, 24.19], [5.79, 2.33, 7.17], [3.86, 1.22, 6.57], [3.86, 0.0, 8.59], [5.79, 4.1, 8.68], [5.8, 2.72, 10.62], [3.86, 1.34, 10.58], [3.86, 0.0, 12.53], [5.8, 4.1, 12.53], [5.8, 2.73, 14.46], [3.86, 1.37, 14.46], [3.86, 0.0, 16.39], [5.8, 4.1, 16.39], [5.8, 2.73, 18.32], [3.86, 1.37, 18.32], [3.86, 16.33, 20.19], [5.79, 4.13, 20.21], [5.79, 2.72, 22.08], [3.85, 1.39, 22.04], [3.87, 16.19, 23.67], [5.78, 3.94, 24.0], [5.79, 7.79, 7.17], [3.86, 6.69, 6.57], [3.86, 5.47, 8.59], [5.79, 9.56, 8.68], [5.8, 8.18, 10.62], [3.86, 6.81, 10.58], [3.86, 5.46, 12.53], [5.8, 9.56, 12.53], [5.8, 8.2, 14.46], [3.86, 6.83, 14.46], [3.86, 5.46, 16.39], [5.8, 9.56, 16.39], [5.8, 8.2, 18.32], [3.86, 6.83, 18.32], [3.86, 5.5, 20.29], [5.79, 9.54, 20.29], [5.79, 8.19, 22.27], [3.86, 6.83, 22.26], [3.87, 5.27, 24.06], [5.79, 9.51, 24.23], [5.79, 13.25, 7.17], [3.86, 12.15, 6.57], [3.86, 10.93, 8.59], [5.79, 15.03, 8.68], [5.8, 13.64, 10.62], [3.86, 12.27, 10.58], [3.86, 10.93, 12.53], [5.8, 15.02, 12.53], [5.8, 13.66, 14.46], [3.86, 12.29, 14.46], [3.86, 10.93, 16.39], [5.8, 15.02, 16.39], [5.8, 13.66, 18.32], [3.86, 12.29, 18.32], [3.87, 10.92, 20.26], [5.79, 14.97, 20.32], [5.79, 13.64, 22.33], [3.86, 12.29, 22.21], [3.88, 10.85, 24.09], [5.79, 15.09, 24.33], [3.72, 9.38, 51.05], [0.11, 9.39, 51.04], [1.91, 8.05, 50.21], [5.77, 8.61, 49.82], [3.36, 11.3, 49.55], [0.51, 11.3, 49.54], [4.28, 5.77, 48.45], [7.32, 5.78, 48.45], [5.79, 11.68, 48.44], [1.93, 4.8, 48.26], [1.93, 8.95, 47.82], [5.79, 7.56, 47.59], [7.25, 10.01, 47.13], [4.34, 10.01, 47.14], [0.53, 7.41, 46.34], [3.33, 7.41, 46.35], [5.79, 12.48, 46.06], [1.93, 12.09, 45.88], [0.13, 5.33, 45.01], [3.73, 5.33, 45.01], [7.6, 9.43, 44.6], [3.99, 9.42, 44.6], [5.79, 7.99, 43.77], [1.93, 8.44, 43.51], [7.2, 11.44, 43.17], [4.38, 11.43, 43.16], [0.46, 5.89, 42.47], [3.41, 5.89, 42.47], [1.93, 11.6, 42.03], [5.79, 4.85, 41.76], [5.79, 8.95, 41.48], [1.93, 7.51, 41.21], [3.4, 9.99, 40.77], [0.45, 9.98, 40.78], [4.38, 7.34, 40.07], [7.21, 7.34, 40.07], [1.93, 12.55, 39.74], [5.8, 12.08, 39.47], [3.99, 5.33, 38.64], [7.6, 5.33, 38.64], [3.73, 9.43, 38.23], [0.13, 9.42, 38.24], [1.93, 7.99, 37.4], [5.79, 8.44, 37.14], [3.34, 11.44, 36.8], [0.52, 11.43, 36.8], [4.32, 5.89, 36.1], [7.27, 5.89, 36.1], [5.79, 11.6, 35.66], [1.93, 4.85, 35.39], [1.93, 8.95, 35.11], [5.79, 7.51, 34.84], [7.26, 9.99, 34.4], [4.32, 9.98, 34.41], [0.52, 7.34, 33.7], [3.34, 7.34, 33.7], [5.79, 12.55, 33.37], [1.93, 12.08, 33.1], [0.13, 5.33, 32.27], [3.73, 5.33, 32.27], [7.6, 9.43, 31.87], [3.99, 9.42, 31.87], [5.79, 7.88, 31.19], [1.94, 8.28, 31.06], [7.05, 11.55, 30.61], [4.2, 11.65, 30.49], [0.55, 5.56, 29.6], [3.51, 6.1, 29.65], [1.86, 11.52, 29.26], [5.74, 5.01, 29.28], [5.76, 8.55, 28.8], [1.77, 7.51, 28.66], [3.5, 9.59, 28.65], [0.24, 9.67, 28.68], [1.95, 8.2, 26.3], [5.75, 7.93, 26.09], [1.92, 11.05, 26.77], [5.81, 11.24, 27.13], [3.99, 5.96, 26.26], [7.55, 5.97, 26.25], [3.72, 1.19, 51.05], [0.11, 1.2, 51.04], [1.91, 16.24, 50.21], [5.77, 0.42, 49.82], [3.36, 3.1, 49.55], [0.51, 3.11, 49.54], [4.28, 13.96, 48.45], [7.32, 13.97, 48.45], [5.79, 3.48, 48.44], [1.93, 12.99, 48.26], [1.93, 0.75, 47.82], [5.79, 15.75, 47.59], [7.25, 1.82, 47.13], [4.34, 1.81, 47.14], [0.53, 15.61, 46.34], [3.33, 15.6, 46.35], [5.79, 4.28, 46.06], [1.93, 3.89, 45.88], [0.13, 13.53, 45.01], [3.73, 13.53, 45.01], [7.6, 1.23, 44.6], [3.99, 1.23, 44.6], [5.79, 16.18, 43.77], [1.93, 0.25, 43.51], [7.2, 3.24, 43.17], [4.38, 3.24, 43.16], [0.46, 14.08, 42.47], [3.41, 14.09, 42.47], [1.93, 3.41, 42.03], [5.79, 13.05, 41.76], [5.79, 0.75, 41.48], [1.93, 15.71, 41.21], [3.4, 1.8, 40.77], [0.45, 1.79, 40.78], [4.38, 15.54, 40.07], [7.21, 15.54, 40.07], [1.93, 4.36, 39.74], [5.8, 3.89, 39.47], [3.99, 13.53, 38.64], [7.6, 13.53, 38.64], [3.73, 1.23, 38.23], [0.13, 1.23, 38.24], [1.93, 16.18, 37.4], [5.79, 0.25, 37.14], [3.34, 3.24, 36.8], [0.52, 3.24, 36.8], [4.32, 14.08, 36.1], [7.27, 14.09, 36.1], [5.79, 3.41, 35.66], [1.93, 13.05, 35.39], [1.93, 0.75, 35.11], [5.79, 15.71, 34.84], [7.26, 1.8, 34.4], [4.32, 1.79, 34.41], [0.52, 15.54, 33.7], [3.34, 15.54, 33.7], [5.79, 4.36, 33.37], [1.93, 3.89, 33.1], [0.13, 13.53, 32.27], [3.73, 13.53, 32.27], [7.6, 1.23, 31.87], [3.99, 1.23, 31.87], [5.78, 16.17, 30.97], [1.96, 0.16, 30.8], [6.85, 3.28, 30.69], [4.06, 3.3, 30.33], [0.82, 14.01, 29.91], [3.62, 14.15, 28.85], [1.87, 3.33, 28.85], [5.82, 13.04, 28.86], [5.73, 0.53, 28.55], [1.76, 15.67, 28.36], [3.4, 1.41, 28.34], [0.09, 1.75, 28.44], [1.97, 14.04, 26.44], [5.75, 15.04, 26.83], [1.95, 3.48, 26.46], [5.79, 4.29, 26.79], [3.97, 12.35, 25.83], [7.61, 12.37, 25.83]], "largest_force_eV_per_A": 0.015}, "notes_on_the_results": {"warnings": ["The joined cell has rearranged, moving an atom of Ag in Ag₅SbS₄ by 3.0 Å, and another search could end elsewhere."]}, "run_times": ["structure search with the learned potential PET-MAD and D3 (280 atoms): 756 s on 16 vCPUs (AMD EPYC).", "r²SCAN+rVV10 potentials and edges of a bulk crystal in our DFT code, 2 runs (2 to 20 atoms): 12 s each on 16 vCPUs (AMD EPYC).", "HSE06 band edges of a bulk crystal in our DFT code (2 atoms): 4 s on 16 vCPUs (AMD EPYC).", "HSE06 band edges of a bulk crystal in our DFT code (20 atoms): 11 s on 60 vCPUs (AMD EPYC).", "r²SCAN+rVV10 relaxation of a slab in our DFT code, 3 runs (120 to 280 atoms): 75 to 970 s each on 16 vCPUs (AMD EPYC).", "r²SCAN+rVV10 single point of a slab in our DFT code (280 atoms): 389 s on 60 vCPUs (AMD EPYC).", "r²SCAN+rVV10 single point of a slab in our DFT code, 2 runs (120 to 160 atoms): 95 to 252 s each on 16 vCPUs (AMD EPYC)."]}